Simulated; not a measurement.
{"film": "amorphous InGaZnO₄", "defect": "one F in place of an O", "series": "F atoms in place of O in amorphous InGaZnO₄, from site to site", "method": "Plane-wave PAW DFT in our DFT code, at the one k-point (¼, ¼, ¼) and at the film's own fixed lattice. r²SCAN found the structures, with the middle of a smooth cutoff at 330 eV in the searches and then at 540 eV. HSE06, DD-PBE0 and HISS are single points at those structures, at 510 eV. DD-PBE0 has 1/ε∞ = 0.276 of exact exchange, by the film's calculated ε∞, and HISS is a double range-separated hybrid. An even number of electrons was relaxed without spin, and then tested for a lower magnetic state in r²SCAN, but not in the hybrids. \"HSE06, relaxed\" is no single point, but has each structure converged again in HSE06. At each charge DFT relaxed starting structures about the site. Where a first round of those gave a form of the wanted sort, with an even number of electrons, a learned potential proposed more. The lowest form of that sort was taken, which needn't be the lowest in the cell. Where hops were searched, it then settled, step by step, into any lower minimum that it reaches with its charge kept, either over less than 0.2 eV or, if that minimum is no hop away, by a way no higher than its lowest hop. The film wasn't annealed about it. At +1 it's the ion F⁻ at the chosen O's site, or within 2.5 Å of it. At −1, r²SCAN searched for a form that traps two further electrons on metals, of which one lies within 4.2 Å of that site or of the ion. Where there is none, or the level (+1/−1) lies over the conduction edge, it's a shallow donor as far as this search shows, and any such trap is at most metastable. Its starts had the ion at or beside its site, so that form and level are for an ion that has had no time to diffuse away. Parting into a neutral vacancy and a distant ion is often lower, and is estimated apart, where both were calculated. That adds the vacancy's formation energy to that of the added ion that is its cell's lowest in r²SCAN, with no interaction or barrier. Charge 0 wasn't searched, since all three traps of one electron that we tested gave it to the band in a larger cell. A hop moves the defect by over 1.5 Å, or changes which anions are bonded to each other. It keeps its charge all the way, and in r²SCAN has a barrier back of at least 0.15 eV. Ways on which the charge leaves for a band weren't aimed at, and don't count. A move of under 2.5 Å counts only if the ion both loses a metal and gains one. Changing places with an O was hardly searched. A hop may only cross the void that it's in, and leaving that can take several times as much, so the lowest doesn't show how mobile it is. Its hops were aimed at places between the film's atoms. Most leave its own site vacant, though an O may move in. Those by way of a second vacancy, which may be far lower, weren't searched. A hop's barrier is r²SCAN's highest saddle over the start, with no zero-point energy or correction for images. Where it has several, those within 0.1 eV of that one were tested too, and some lower ones, as where its prefactor is large. Its rate adds the waiting time over any of them that lengthens the wait by a quarter or more in some method. An untested one may still be the slowest. A rate is along that one way, and counts no time in any minimum but the start. A hop's end may fall further. A single hop may be undone, so these aren't the activation energies of diffusion. Climbing-image nudged elastic bands (NEBs) ran towards the likeliest neighbouring minima. A saddle was sought at each hump, and any that converged was relaxed down both sides, until saddles, or NEBs with no hump, joined the two ends, or a few rounds had run. The lowest hops found are given, with each sort of end in turn. Rates are from harmonic transition-state theory with quantum modes and no thermal expansion, times Skodje and Truhlar's tunnelling factor for a parabolic barrier. A prefactor is one saddle's rate divided by exp(−barrier/kT), so it includes the zero-point energy, which the barrier leaves out. Every method's rate has r²SCAN's prefactor, in which any other mode within 15 cm⁻¹ of zero counts as 15. The modes are the whole cell's, at the lower cutoff. Structures and charges are r²SCAN's. A way that was still unjoined after a few rounds of NEBs was dropped, unless those put it under every joined hop, in which case more were run. In, Ga and Zn count as bonded to O, F or N within 2.65, 2.35 and 2.5 Å, and to Cl within 0.35 more. Two anions are bonded within 2.1 Å, or 2.3 with Cl. A metal's count of O leaves out an added O₂. Its bond to O is broken or made if it passes that length by 0.15 Å on both sides.", "film's_making": "The film is modelled by 8 cubic, periodic and stoichiometric cells of 168 atoms, with no surface and no hydrogen of their own. A learned potential cooled each from a melt, at 10 K/ps from 1,900 to 700 K, at no pressure. r²SCAN relaxed the cells to zero pressure, though a cube keeps a shear stress of about 1 GPa, and aged them: it put a vacancy (neutral, and +2) or a proton at each O, or a hydride beside each metal atom, relaxed, undid that and relaxed again, and kept any form that was over 0.04 eV lower with no O–O or metal–metal bond. A wider search can still find lower ones. A sputtered or ALD film isn't made so, and its structure may differ.", "known_errors": "At 14 sites of seven such defects in two compositions, r²SCAN's search was repeated with about twice the starts and paths. Two, of F and Cl in an O's place, found lower starts and hadn't ended. Of the others' 14 lowest barriers, eight stayed within 0.05 eV, and six fell, by 3 to 23%, so a lower hop is often missed. Converged again in cells four times as large, in r²SCAN at the lower cutoff, 13 barriers moved by 0.06 eV (root mean square; 4% of their mean), and one of them by about 20%. Another, which moves 26 atoms, didn't converge there. At the same structures, 94 r²SCAN barriers, none of them O₂'s, differed in VASP by 0.05 eV (root mean square; 4% of their mean), and the oxide ion's by 9%. Against the RPA at the same structures, 131 barriers of F, Cl, N₂ and the oxide ion differed by 8% in r²SCAN, 4% in HSE06, 5% in DD-PBE0 and 14% in HISS (root mean squares, over their mean of 1.3 eV). These defects' prefactors weren't tested, and nor was the harmonic approximation.", "lab_check": "We know of no measured barrier or rate that is surely this defect's, so these values are unchecked.", "cell": {"atoms": "In24 Ga24 Zn24 O96", "side_Å": 12.96, "film's_density_g/cm³": 5.84}, "site": "cell 4, site 92 (In3Zn), an O that was chosen at random, apart from its cell's others", "charges": [{"charge": "+1", "start": {"it_is": "a fluoride ion", "its_anions": [{"atom": "F", "its_metals_(and_how_many_O_each_has)": "Zn at 2.03 Å (3 O), In at 2.23 Å (5 O), In at 2.34 Å (5 O), In at 2.62 Å (5 O)", "Bader_charge_e": -0.8}]}, "search": "18 relaxations at neighbouring places, 14 NEBs and 16 saddles, some of which may be the same", "hops": [{"hop": "F moves to another place", "its_move_Å": 4.57, "its_metals": {"kept": "none", "lost": "In3Zn", "gained": "GaZn"}, "from_its_site_at_the_start_and_the_end_Å": [0.2, 4.7], "an_O_ends_within_1_Å_of_where_it_was": false, "saddles_on_the_way": 3, "at_the_highest": "a rearrangement on the way", "film's_change": {"furthest_move": "F by 4.57 Å", "move_over_0.5_Å": "1 F, 2 O and 1 Zn", "bonds_broken": "1 Zn–O", "bonds_made": "2 Zn–O"}, "saddle": {"its_unstable_mode_moves_most": "O", "its_anions": [{"atom": "F", "its_metals_(and_how_many_O_each_has)": "Zn at 2.00 Å (4 O), Zn at 2.11 Å (3 O)", "Bader_charge_e": -0.81}], "moving_O's_metals": "Ga at 1.83 Å (4 O), Ga at 1.84 Å (4 O), Zn at 1.99 Å (4 O)", "atoms_within_3.5_Å_of_the_moving_O_xyz": "O 0.00 0.00 0.00; Ga 1.08 0.61 1.34; Ga 0.17 0.70 -1.70; Zn -1.00 -1.70 0.25; F -0.08 -1.46 2.02; O -1.38 1.67 -1.54; O 0.38 2.42 1.49; O 2.70 0.90 0.45; Zn -1.29 2.57 0.29; O -1.50 -2.00 -1.59; O 1.48 2.07 -1.69; O 0.69 -0.38 -3.04; O 1.94 0.09 2.87", "imaginary_wavenumber_cm⁻¹": 62}, "end": {"it_is": "a fluoride ion", "its_anions": [{"atom": "F", "its_metals_(and_how_many_O_each_has)": "Ga at 1.95 Å (4 O), Zn at 2.10 Å (4 O)", "Bader_charge_e": -0.79}]}, "end_over_the_start_eV": {"r²SCAN": 1.76, "HSE06": 1.79, "DD-PBE0": 1.83, "HISS": 2.01, "HSE06, relaxed": 1.79}, "barrier_eV": {"r²SCAN": 1.97, "HSE06": 2.0, "DD-PBE0": 2.01, "HISS": 2.13, "HSE06, relaxed": 2.0}, "barrier's_range_across_methods": {"eV": 0.16, "percent_of_their_mean": 8}, "repeats": [{"method": "r²SCAN in VASP 6.6.1, with its usual PAW potentials (In_d, Ga_d, Zn, O and F), at 600 eV and at the same k-point and structures. Where a filled level lies within 0.5 eV of the conduction edge, the lower of a singlet and a triplet is taken. A charged cell's PBEsol start warns of BRMIX, as it begins from neutral atoms.", "barrier_eV": 2.0}], "zero-point_change_eV": -0.02, "other_saddles_that_slow_it": [{"over_r²SCAN's_highest_eV": {"r²SCAN": -0.04, "HSE06": 0.01, "DD-PBE0": 0.02, "HISS": 0.07}, "imaginary_wavenumber_cm⁻¹": 86, "zero-point_change_eV": -0.04, "prefactor_THz": {"100 °C": 130.0, "250 °C": 120.0, "400 °C": 120.0}}], "rates": {"100 °C": {"prefactor_THz": 18.0, "log10_of_the_rate_per_second": {"r²SCAN": -13.3, "HSE06": -13.8, "DD-PBE0": -14.0, "HISS": -15.8, "HSE06, relaxed": -13.8}, "range_in_decades": 2.5}, "250 °C": {"prefactor_THz": 18.0, "log10_of_the_rate_per_second": {"r²SCAN": -5.7, "HSE06": -6.1, "DD-PBE0": -6.2, "HISS": -7.5, "HSE06, relaxed": -6.0}, "range_in_decades": 1.7}, "400 °C": {"prefactor_THz": 18.0, "log10_of_the_rate_per_second": {"r²SCAN": -1.5, "HSE06": -1.8, "DD-PBE0": -1.9, "HISS": -2.8, "HSE06, relaxed": -1.8}, "range_in_decades": 1.3}}, "notes": ["Its rates count the other saddle given too, while the barrier and the prefactor beside them are those of r²SCAN's highest alone. A height over it is from single points at both saddles, as the search left them, with spin tested only at a narrow gap. Relaxed HSE06 takes HSE06's."]}], "barriers_of_the_other_hops_that_were_found,_in_r²SCAN_at_the_lower_cutoff_eV": [2.28, 2.65, 2.78]}], "note_on_the_runs": "A run of rough relaxations has up to four, with the time of all and the steps of the longest.", "run_times": ["rough r²SCAN relaxations of a search, in our DFT code, 5 runs (168 atoms): 538 to 1,111 s each on 4 vCPUs (AMD EPYC, Intel Xeon).", "rough r²SCAN bands, with their saddles and descents, in our DFT code, 14 runs (168 atoms): 846 to 7,847 s each on 4 vCPUs (AMD EPYC, Intel Xeon).", "r²SCAN saddle search and single point, in our DFT code (168 atoms): 289 s on 8 vCPUs (AMD EPYC).", "single points in HSE06, DD-PBE0, HISS, with the search for lower states, in our DFT code, 2 runs (168 atoms): 41 to 46 s each on one H100.", "HSE06 saddle search and single point, in our DFT code (168 atoms): 34 s on one H100.", "r²SCAN relaxation and single point, in our DFT code (168 atoms): 369 s on 8 vCPUs (Intel Xeon).", "HSE06 relaxation and single point, in our DFT code (168 atoms): 34 s on one H100.", "the whole cell's rough r²SCAN force constants, by finite differences, in our DFT code, 3 runs (168 atoms): 200 to 259 s each on one H100.", "single points in r²SCAN, HSE06, DD-PBE0, HISS, with the search for lower states, in our DFT code, 2 runs (168 atoms): 43 to 52 s each on one H100."]}